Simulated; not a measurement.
{"material": "P6/mmm YB₂(10-11) on Pnma LaLuO₃(100)", "family": "metals on semiconductors and insulators", "design": {"substrate": "LaLuO3", "film": "YB2", "fit": 1}, "method": "One abrupt interface between two stoichiometric slabs in vacuum, at 0 K, with the film strained to the substrate. Indices are on the axes of each space group's standard setting. Each crystal was relaxed beforehand in r²SCAN+rVV10 in VASP. The learned potential PET-MAD ranked its faces and endings, and with D3 chose the arrangement, and but for magnetic metals and some other magnets set the film's thinning and inner displacements and each slab's far face, which DFT holds as they are. r²SCAN+rVV10 in our DFT code (PAW, 480 eV, dipole correction) relaxed up to 6 Å on each side of the interface, and the same atoms of each slab alone, for up to three pairs of endings. The values are those of the pair with the highest work of separation less the cost of its two cuts, which is the potential's less what the bare slabs gain in DFT. Band edges are those of the unstrained bulk crystals in HSE06, plus any spin–orbit shift from r²SCAN in VASP, lined up by the atoms' potentials in each slab's middle, and followed to the interface along any field there.", "check_against_measurements": {"summary": "The barriers were compared with published measurements on 249 pairs, whatever face was measured and with a pair's two barriers related by its measured gap, and were 0.45 eV off for electrons and 0.53 for holes (root mean square), with the largest misses on wide gaps. Their differences between two substrates under one metal beat predicting none, though for electrons only narrowly without the gaps of over 5 eV, but those between two metals on one substrate didn't: they were 0.44 eV off against 0.38, though 70% of those measured at 0.2 eV or more had the right sign. The works were compared with those of 62 pairs, mostly from liquid drops on ceramics or glass and then raised by 28% (the median by which the solid metals' calculated surface energies exceed their liquids' measured surface tensions), and were 0.76 J/m² too high on average, most of all on nitrides, SiC and diamond, and their differences were worse than predicting none (1.04 against 0.54 J/m²). The dipole is unchecked. Where two metals' barriers were calculated to differ by 0.65 eV or more, the measured difference was typically a third of that, so a ranking of metals is the calculation's, and may not hold in real contacts. The 25 electron barriers that were calculated at 0.6 eV or less, with 1.5 eV or more for holes, were 0.5 eV too low on average. About a fifth of the library was added after this comparison: most of its magnets, ordered alloys and semimetals, every crystal of over 24 atoms, and those with Pr, Nd or a noble gas. Eleven electron barriers with those metals, seven of them Cr's, were then 0.77 eV off, or 0.43 without Cr on BN, which was 2.2 eV too low. Three more were stopped unfinished.", "properties": {"electron barrier": {"bar": "missed, with an error in a change of substrate of 0.63 eV, against a bar of 0.40 and 1.31 for predicting no change", "least_change_taken_as_resolved": "0.65 eV"}, "hole barrier": {"bar": "missed, with an error in a change of substrate of 0.80 eV, against a bar of 0.40 and 1.71 for predicting no change", "least_change_taken_as_resolved": "0.8 eV"}}, "failed": {"a barrier's change between two metals on one substrate": "an error of 0.44 eV, against a bar of 0.40 and 0.38 for predicting no change", "work of separation": "an error in a change of 1.04 J/m², against a bar of 0.45 and 0.54 for predicting no change"}}, "known_limit": "Against measurements of liquid metals on crystals with a gap, this method's works of separation did worse than predicting no change. They are those of ideal, clean faces, and can be many times the measured ones, above all on diamond, SiC and nitrides. Where our DFT code holds a lanthanide's 4f shell in the core, it uses pslibrary's PAW files with an added f projector. That projector was set by agreement with VASP, so a repeat in VASP isn't wholly independent.", "warnings": ["The 4f electrons of Lu are held in the core, as for a trivalent atom, by pslibrary's PAW files with an added f projector that was set by agreement with VASP.", "Nothing tests how far the two crystals would react in time, or whether this interface could be grown. Other faces, endings or oxygen contents can give very different values."], "substrate": {"formula": "LaLuO3", "space_group": "Pnma", "lattice_lengths_A": [5.956, 8.295, 5.778], "face": "(100)", "cells_in_the_ending": 1, "outer_planes_before_relaxing": "O₂, LaLu₂O at 1.0 Å, LaO at 1.5 Å, O₂ at 2.3 Å", "on_the_relaxed_bare_face": "each element's outermost atom lies at a depth of 0.0 Å for O, 0.7 Å for La and 0.9 Å for Lu", "hse06_gap_eV": 6.56, "r2scan_rvv10_gap_without_spin_orbit_coupling_eV": 5.11, "spin_orbit_coupling_included": true, "bare_ionisation_energy_eV": 6.6, "bare_electron_affinity_eV": 0.04}, "film": {"formula": "YB2", "space_group": "P6/mmm", "lattice_lengths_A": [3.296, 3.296, 3.86], "face": "(10-11)", "cells_in_the_ending": 1, "outer_planes_before_relaxing": "B, Y at 0.4 Å, B at 0.8 Å, B at 2.3 Å", "on_the_relaxed_bare_face": "each element's outermost atom lies at a depth of 0.0 Å for Y and 0.0 Å for B", "note": "The lattice lengths are the unstrained crystal's, and the bare levels the strained film's.", "bare_work_function_eV": 3.37}, "fit": "6 cells of YB₂(10-11) on 2 of LaLuO₃(100), with [11-2-3] along [01-1], in 95.9 Å² and 248 atoms; the film is strained by +2.4% and −1.4% in the plane and +0.0% along its normal", "values": {"electron_barrier_eV": 2.19, "hole_barrier_eV": 4.36, "work_of_separation_J_per_m2": 1.55, "shortest_distance_across_A": 1.48, "interface_dipole_eV": 1.13}, "standard_errors": {}, "definitions": {"electron_barrier_eV": "The substrate's conduction edge less the Fermi level.", "hole_barrier_eV": "The Fermi level less the substrate's valence edge.", "work_of_separation_J_per_m2": "The energy to part the interface into two relaxed slabs, with the film still strained.", "shortest_distance_across_A": "The shortest distance between an atom of the substrate and one of the film.", "interface_dipole_eV": "How far joining raises the film's levels against the substrate's, from where a common vacuum level puts them."}, "search": ["the learned potential PET-MAD, with D3's dispersion, relaxed 32 placings, and has a work of separation of 1.82 J/m² for this one", "LaLuO₃ ends, before relaxing and in one cell of its face, in O₂, LaLu₂O at 1.0 Å, LaO at 1.5 Å, O₂ at 2.3 Å", "YB₂ ends, before relaxing and in one cell of its face, in B, Y at 0.4 Å, B at 0.8 Å, B at 2.3 Å"], "other_endings": [], "bonding": "shortest distance across 1.48 Å (B–O, the film's atom first); contacts within 1.17 times their covalent radii and 0.7 Å of both atoms' shortest: B–O 2.1 per nm² at 1.48–1.50 Å, Y–O 4.2 per nm² at 2.20–2.58 Å, B–La 3.1 per nm² at 2.72–3.09 Å, B–Lu 1.0 per nm² at 2.77 Å, Y–Lu 1.0 per nm² at 3.34 Å", "structure": {"cell_A": [[5.778, 8.295, 0.0], [-5.778, 8.295, 0.0], [0.0, 0.0, 48.0]], "symbols": "O O La O Lu Lu O La O O O O La O Lu Lu O La O O O O La O Lu Lu O La O O O O La O Lu Lu O La O O O O La O Lu Lu O La O O O O La O Lu Lu O La O O O O La O Lu Lu O La O O O O La O Lu Lu O La O O O O La O Lu Lu O La O O O O La O Lu Lu O La O O O O La O Lu Lu O La O O O O La O Lu Lu O La O O O O La O Lu Lu O La O O O O La O Lu Lu O La O O B Y B B Y B B Y B B Y B B Y B B Y B B Y B B Y B B Y B B Y B B Y B B Y B B Y B B Y B B Y B B Y B B Y B B Y B B Y B B Y B B Y B B Y B B Y B B Y B B Y B B Y B B Y B B Y B B Y B B Y B B Y B B Y B B Y B B Y B B Y B B Y B", "substrate_atoms": 140, "positions_from_the_learned_potential_A": [[-2.09, 12.31, 7.36], [-2.08, 8.43, 7.36], [2.97, 6.22, 8.01], [0.62, 2.07, 7.91], [5.63, 8.39, 8.26], [-0.15, 4.05, 8.26], [-0.54, 14.52, 8.41], [-2.91, 10.37, 8.37], [1.67, 4.7, 9.4], [1.67, 7.74, 9.4], [-1.07, 11.96, 10.08], [-1.07, 8.77, 10.08], [0.13, 6.22, 10.85], [-3.57, 10.37, 10.87], [-2.91, 8.3, 11.16], [2.87, 4.14, 11.17], [3.55, 6.22, 11.42], [-0.07, 10.37, 11.53], [1.13, 4.66, 12.37], [1.13, 7.78, 12.37], [-1.76, 11.93, 13.0], [-1.76, 8.81, 13.0], [2.81, 6.22, 13.89], [0.67, 2.07, 13.89], [0.0, 0.0, 14.18], [0.0, 4.15, 14.18], [-0.67, 14.52, 14.46], [-2.81, 10.37, 14.46], [1.76, 4.66, 15.35], [1.76, 7.78, 15.35], [-1.13, 11.93, 15.98], [-1.13, 8.81, 15.98], [0.08, 6.22, 16.86], [-3.56, 10.37, 16.87], [-2.89, 8.3, 17.15], [2.89, 4.15, 17.15], [3.56, 6.22, 17.44], [-0.08, 10.37, 17.44], [1.13, 4.66, 18.33], [1.13, 7.78, 18.33], [-1.76, 11.93, 18.96], [-1.76, 8.81, 18.96], [2.81, 6.22, 19.84], [0.67, 2.07, 19.85], [0.0, 0.0, 20.13], [0.0, 4.15, 20.13], [-0.67, 14.52, 20.41], [-2.81, 10.37, 20.42], [1.76, 4.66, 21.31], [1.76, 7.78, 21.31], [-1.08, 11.9, 21.99], [-1.14, 8.8, 21.96], [0.03, 6.26, 22.86], [-3.55, 10.38, 22.89], [-2.94, 8.32, 23.07], [-2.87, 12.44, 23.08], [3.58, 6.24, 23.26], [-0.12, 10.27, 23.45], [1.24, 4.69, 24.37], [1.05, 7.97, 24.19], [-1.72, 11.91, 24.94], [-1.75, 8.72, 24.89], [2.77, 6.39, 25.57], [0.64, 2.1, 25.92], [-0.06, 16.49, 26.18], [0.07, 4.29, 26.09], [-0.83, 14.51, 26.23], [-2.86, 10.2, 26.29], [1.91, 5.42, 27.55], [1.99, 8.17, 26.79], [-2.09, 4.01, 7.36], [3.69, 8.43, 7.36], [-2.81, 6.22, 8.01], [0.62, 10.37, 7.91], [-0.15, 8.39, 8.26], [-0.15, 12.35, 8.26], [-0.54, 6.22, 8.41], [2.86, 10.37, 8.37], [1.67, 12.99, 9.4], [-4.1, 7.74, 9.4], [-1.07, 3.67, 10.08], [4.71, 8.77, 10.08], [0.13, 14.52, 10.85], [2.21, 10.37, 10.87], [2.87, 8.3, 11.16], [2.87, 12.44, 11.17], [-2.23, 6.22, 11.42], [-0.07, 2.07, 11.53], [1.13, 12.95, 12.37], [-4.65, 7.78, 12.37], [-1.76, 3.64, 13.0], [4.02, 8.81, 13.0], [-2.97, 6.22, 13.89], [0.67, 10.37, 13.89], [0.0, 8.3, 14.18], [0.0, 12.44, 14.18], [-0.67, 6.22, 14.46], [2.97, 10.37, 14.46], [1.76, 12.95, 15.35], [-4.02, 7.78, 15.35], [-1.13, 3.64, 15.98], [4.65, 8.81, 15.98], [0.08, 14.52, 16.86], [2.22, 10.37, 16.87], [2.89, 8.3, 17.15], [-2.89, 4.15, 17.15], [-2.22, 6.22, 17.44], [-0.08, 2.07, 17.44], [1.13, 12.95, 18.33], [-4.65, 7.78, 18.33], [-1.76, 3.64, 18.96], [4.02, 8.81, 18.96], [-2.97, 6.22, 19.84], [0.67, 10.37, 19.85], [0.0, 8.3, 20.13], [0.0, 12.44, 20.13], [-0.67, 6.22, 20.41], [2.97, 10.37, 20.42], [1.76, 12.95, 21.31], [-4.02, 7.78, 21.31], [-1.13, 3.61, 21.96], [4.67, 8.83, 21.94], [0.1, 14.51, 22.78], [2.18, 10.38, 22.88], [2.89, 8.33, 23.04], [2.91, 12.41, 23.1], [-2.31, 6.22, 23.29], [-0.1, 2.06, 23.48], [1.23, 12.91, 24.5], [-4.68, 7.79, 24.33], [-1.64, 3.63, 24.92], [4.06, 8.81, 24.89], [-2.93, 6.25, 25.61], [0.32, 10.42, 26.37], [-0.05, 8.19, 26.21], [-0.1, 12.54, 26.11], [-0.68, 6.22, 25.8], [2.85, 10.33, 26.37], [-2.79, 4.41, 27.63], [-3.87, 7.9, 27.15], [4.45, 9.58, 40.6], [3.71, 6.99, 40.64], [0.09, 0.24, 40.1], [2.04, 7.84, 38.6], [4.16, 9.37, 38.15], [3.44, 6.79, 37.86], [4.34, 7.43, 36.3], [-5.05, 8.98, 35.92], [3.84, 9.15, 35.53], [-1.03, 1.5, 34.01], [4.01, 7.2, 33.62], [-5.39, 8.76, 33.25], [2.26, 8.01, 31.71], [4.41, 9.54, 31.34], [3.66, 6.93, 30.94], [4.64, 7.6, 29.39], [1.98, 7.78, 28.94], [4.19, 9.35, 28.78], [1.56, 5.43, 40.6], [0.83, 2.84, 40.64], [2.98, 4.38, 40.1], [-0.85, 3.7, 38.6], [1.27, 5.23, 38.15], [0.55, 2.64, 37.86], [1.45, 3.28, 36.3], [-2.17, 13.13, 35.92], [0.95, 5.01, 35.53], [1.86, 5.64, 34.01], [1.12, 3.05, 33.62], [-2.5, 12.9, 33.24], [-0.65, 3.84, 31.73], [1.52, 5.41, 31.35], [0.8, 2.8, 30.98], [1.69, 3.41, 29.49], [-0.99, 3.63, 29.14], [1.11, 5.01, 28.71], [0.6, 15.11, 40.6], [-0.14, 12.52, 40.64], [-3.76, 5.77, 40.1], [-1.82, 13.37, 38.6], [0.31, 14.9, 38.15], [-0.41, 12.32, 37.86], [0.49, 12.96, 36.3], [-3.13, 6.22, 35.92], [-0.01, 14.68, 35.53], [-4.88, 7.03, 34.01], [0.16, 12.73, 33.62], [-3.45, 5.98, 33.24], [-1.6, 13.53, 31.69], [0.58, 15.1, 31.41], [-0.19, 12.47, 30.92], [0.69, 13.15, 29.35], [-1.96, 13.31, 28.94], [0.14, 14.77, 29.02], [-2.29, 10.96, 40.6], [-3.03, 8.37, 40.64], [-0.87, 9.91, 40.1], [-4.71, 9.23, 38.6], [-2.58, 10.76, 38.15], [-3.3, 8.17, 37.86], [-2.4, 8.81, 36.3], [-0.24, 10.37, 35.92], [-2.9, 10.54, 35.53], [-2.0, 11.17, 34.01], [-2.73, 8.58, 33.62], [-0.56, 10.13, 33.24], [-4.49, 9.39, 31.73], [-2.31, 10.95, 31.4], [-3.07, 8.34, 30.94], [-2.09, 9.05, 29.51], [-4.74, 9.17, 29.04], [-2.62, 10.75, 28.93], [2.53, 12.35, 40.6], [1.79, 9.75, 40.64], [-1.83, 3.0, 40.1], [0.11, 10.61, 38.6], [2.24, 12.14, 38.15], [1.52, 9.56, 37.86], [2.41, 10.19, 36.3], [-1.2, 3.45, 35.92], [1.92, 11.92, 35.53], [-2.96, 4.26, 34.01], [2.09, 9.96, 33.62], [-1.54, 3.22, 33.24], [0.33, 10.78, 31.68], [2.47, 12.34, 31.36], [1.74, 9.74, 30.9], [2.65, 10.38, 29.41], [-0.01, 10.51, 28.87], [2.15, 12.13, 28.74], [-0.36, 8.2, 40.6], [-1.1, 5.61, 40.64], [1.06, 7.15, 40.1], [-2.78, 6.46, 38.6], [-0.65, 7.99, 38.15], [-1.37, 5.41, 37.86], [-0.47, 6.04, 36.3], [1.69, 7.6, 35.92], [-0.97, 7.77, 35.53], [-0.07, 8.41, 34.01], [-0.8, 5.81, 33.62], [1.36, 7.37, 33.23], [-2.55, 6.63, 31.69], [-0.38, 8.18, 31.36], [-1.16, 5.59, 30.92], [-0.24, 6.24, 29.44], [-2.86, 6.5, 28.94], [-0.71, 7.97, 28.84]], "relaxed_positions_A": [[-2.09, 12.31, 7.36], [-2.08, 8.43, 7.36], [2.97, 6.22, 8.01], [0.62, 2.07, 7.91], [5.63, 8.39, 8.26], [-0.15, 4.05, 8.26], [-0.54, 14.52, 8.41], [-2.91, 10.37, 8.37], [1.67, 4.7, 9.4], [1.67, 7.74, 9.4], [-1.07, 11.96, 10.08], [-1.07, 8.77, 10.08], [0.13, 6.22, 10.85], [-3.57, 10.37, 10.87], [-2.91, 8.3, 11.16], [2.87, 4.14, 11.17], [3.55, 6.22, 11.42], [-0.07, 10.37, 11.53], [1.13, 4.66, 12.37], [1.13, 7.78, 12.37], [-1.76, 11.93, 13.0], [-1.76, 8.81, 13.0], [2.81, 6.22, 13.89], [0.67, 2.07, 13.89], [0.0, 0.0, 14.18], [0.0, 4.15, 14.18], [-0.67, 14.52, 14.46], [-2.81, 10.37, 14.46], [1.76, 4.66, 15.35], [1.76, 7.78, 15.35], [-1.13, 11.93, 15.98], [-1.13, 8.81, 15.98], [0.08, 6.22, 16.86], [-3.56, 10.37, 16.87], [-2.89, 8.3, 17.15], [2.89, 4.15, 17.15], [3.56, 6.22, 17.44], [-0.08, 10.37, 17.44], [1.13, 4.66, 18.33], [1.13, 7.78, 18.33], [-1.76, 11.93, 18.96], [-1.76, 8.81, 18.96], [2.81, 6.22, 19.84], [0.67, 2.07, 19.85], [0.0, 0.0, 20.13], [0.0, 4.15, 20.13], [-0.67, 14.52, 20.41], [-2.81, 10.37, 20.42], [1.76, 4.66, 21.31], [1.76, 7.78, 21.31], [-1.06, 11.92, 21.97], [-1.13, 8.83, 21.93], [0.05, 6.26, 22.92], [-3.52, 10.39, 22.85], [-2.9, 8.32, 23.04], [-2.84, 12.44, 23.07], [3.56, 6.25, 23.22], [-0.09, 10.32, 23.46], [1.31, 4.69, 24.37], [1.09, 7.98, 24.17], [-1.66, 11.96, 24.91], [-1.7, 8.7, 24.84], [2.88, 6.37, 25.59], [0.7, 2.11, 25.81], [0.02, 16.52, 26.04], [0.14, 4.25, 26.07], [-0.62, 14.53, 25.81], [-2.81, 10.19, 26.25], [1.82, 5.4, 27.49], [2.01, 8.16, 26.75], [-2.09, 4.01, 7.36], [3.69, 8.43, 7.36], [-2.81, 6.22, 8.01], [0.62, 10.37, 7.91], [-0.15, 8.39, 8.26], [-0.15, 12.35, 8.26], [-0.54, 6.22, 8.41], [2.86, 10.37, 8.37], [1.67, 12.99, 9.4], [-4.1, 7.74, 9.4], [-1.07, 3.67, 10.08], [4.71, 8.77, 10.08], [0.13, 14.52, 10.85], [2.21, 10.37, 10.87], [2.87, 8.3, 11.16], [2.87, 12.44, 11.17], [-2.23, 6.22, 11.42], [-0.07, 2.07, 11.53], [1.13, 12.95, 12.37], [-4.65, 7.78, 12.37], [-1.76, 3.64, 13.0], [4.02, 8.81, 13.0], [-2.97, 6.22, 13.89], [0.67, 10.37, 13.89], [0.0, 8.3, 14.18], [0.0, 12.44, 14.18], [-0.67, 6.22, 14.46], [2.97, 10.37, 14.46], [1.76, 12.95, 15.35], [-4.02, 7.78, 15.35], [-1.13, 3.64, 15.98], [4.65, 8.81, 15.98], [0.08, 14.52, 16.86], [2.22, 10.37, 16.87], [2.89, 8.3, 17.15], [-2.89, 4.15, 17.15], [-2.22, 6.22, 17.44], [-0.08, 2.07, 17.44], [1.13, 12.95, 18.33], [-4.65, 7.78, 18.33], [-1.76, 3.64, 18.96], [4.02, 8.81, 18.96], [-2.97, 6.22, 19.84], [0.67, 10.37, 19.85], [0.0, 8.3, 20.13], [0.0, 12.44, 20.13], [-0.67, 6.22, 20.41], [2.97, 10.37, 20.42], [1.76, 12.95, 21.31], [-4.02, 7.78, 21.31], [-1.12, 3.62, 21.93], [4.65, 8.86, 21.9], [0.09, 14.48, 22.88], [2.2, 10.39, 22.85], [2.91, 8.34, 23.03], [2.93, 12.4, 23.09], [-2.31, 6.22, 23.27], [-0.07, 2.07, 23.43], [1.27, 12.82, 24.47], [-4.64, 7.86, 24.25], [-1.59, 3.65, 24.88], [4.08, 8.82, 24.84], [-2.85, 6.21, 25.62], [0.3, 10.4, 26.3], [-0.0, 8.17, 26.13], [-0.03, 12.56, 26.13], [-0.6, 6.19, 25.67], [2.83, 10.33, 26.3], [-3.07, 4.41, 27.49], [-3.9, 7.9, 27.1], [4.35, 9.57, 40.55], [3.61, 6.98, 40.59], [-0.01, 0.23, 40.06], [1.93, 7.84, 38.56], [4.06, 9.37, 38.11], [3.34, 6.78, 37.81], [4.24, 7.42, 36.25], [-5.16, 8.97, 35.87], [3.74, 9.14, 35.48], [-1.14, 1.49, 33.97], [3.91, 7.19, 33.58], [-5.5, 8.74, 33.2], [2.14, 8.0, 31.67], [4.3, 9.54, 31.3], [3.53, 6.91, 30.89], [4.51, 7.59, 29.39], [1.87, 7.74, 28.9], [4.04, 9.37, 28.77], [1.46, 5.43, 40.55], [0.72, 2.83, 40.59], [2.88, 4.38, 40.06], [-0.96, 3.69, 38.56], [1.17, 5.22, 38.11], [0.45, 2.64, 37.81], [1.35, 3.27, 36.25], [-2.27, 13.12, 35.87], [0.85, 5.0, 35.48], [1.75, 5.63, 33.97], [1.02, 3.04, 33.58], [-2.61, 12.9, 33.19], [-0.77, 3.82, 31.68], [1.4, 5.4, 31.29], [0.66, 2.78, 30.92], [1.59, 3.4, 29.46], [-1.12, 3.64, 29.1], [1.0, 5.0, 28.65], [0.5, 15.1, 40.55], [-0.24, 12.51, 40.59], [-3.86, 5.76, 40.06], [-1.92, 13.37, 38.56], [0.21, 14.9, 38.11], [-0.51, 12.31, 37.81], [0.39, 12.95, 36.25], [-3.23, 6.21, 35.87], [-0.11, 14.68, 35.48], [-4.99, 7.02, 33.97], [0.06, 12.72, 33.58], [-3.57, 5.97, 33.19], [-1.71, 13.52, 31.67], [0.47, 15.09, 31.36], [-0.31, 12.46, 30.88], [0.56, 13.14, 29.34], [-2.1, 13.27, 28.97], [-0.03, 14.76, 28.98], [-2.39, 10.96, 40.55], [-3.13, 8.36, 40.59], [-0.97, 9.91, 40.06], [-4.81, 9.22, 38.56], [-2.68, 10.75, 38.11], [-3.4, 8.17, 37.81], [-2.5, 8.8, 36.25], [-0.34, 10.36, 35.87], [-3.0, 10.53, 35.48], [-2.1, 11.17, 33.97], [-2.83, 8.57, 33.58], [-0.67, 10.12, 33.19], [-4.61, 9.38, 31.69], [-2.42, 10.94, 31.37], [-3.19, 8.35, 30.91], [-2.21, 9.05, 29.5], [-4.87, 9.16, 28.99], [-2.76, 10.71, 28.92], [2.42, 12.34, 40.55], [1.69, 9.75, 40.59], [-1.94, 2.99, 40.06], [0.01, 10.6, 38.56], [2.13, 12.13, 38.11], [1.41, 9.55, 37.81], [2.31, 10.18, 36.25], [-1.31, 3.44, 35.87], [1.81, 11.91, 35.48], [-3.06, 4.25, 33.97], [1.98, 9.95, 33.58], [-1.65, 3.21, 33.2], [0.23, 10.76, 31.65], [2.36, 12.33, 31.29], [1.62, 9.72, 30.87], [2.57, 10.37, 29.38], [-0.14, 10.49, 28.83], [2.01, 12.15, 28.7], [-0.47, 8.19, 40.55], [-1.2, 5.6, 40.59], [0.95, 7.14, 40.06], [-2.88, 6.45, 38.56], [-0.76, 7.98, 38.11], [-1.48, 5.4, 37.81], [-0.58, 6.03, 36.25], [1.58, 7.59, 35.87], [-1.07, 7.76, 35.48], [-0.17, 8.4, 33.97], [-0.91, 5.8, 33.58], [1.25, 7.36, 33.19], [-2.67, 6.61, 31.66], [-0.5, 8.17, 31.31], [-1.28, 5.58, 30.88], [-0.37, 6.25, 29.39], [-3.0, 6.5, 28.94], [-0.82, 7.95, 28.78]], "largest_force_eV_per_A": 0.062}, "run_times": ["structure search with the learned potential PET-MAD and D3 (248 atoms): 422 s on 16 vCPUs (AMD EPYC).", "r²SCAN+rVV10 potentials and edges of a bulk crystal in our DFT code (20 atoms): 13 s on 16 vCPUs (AMD EPYC).", "HSE06 band edges of a bulk crystal in our DFT code (20 atoms): 108 s on 60 vCPUs (AMD EPYC).", "r²SCAN+rVV10 relaxation of a slab in our DFT code, 4 runs (140 to 248 atoms): 1,362 to 8,138 s each on 16 vCPUs (AMD EPYC, Intel Xeon).", "r²SCAN+rVV10 single point of a slab in our DFT code (248 atoms): 3,102 s on 60 vCPUs (AMD EPYC).", "r²SCAN+rVV10 single point of a slab in our DFT code (140 atoms): 3,802 s on 16 vCPUs (Intel Xeon).", "r²SCAN+rVV10 relaxation of a slab in our DFT code (108 atoms): 65 s on 16 vCPUs (AMD EPYC).", "r²SCAN+rVV10 single point of a slab in our DFT code (108 atoms): 137 s on 16 vCPUs (Intel Xeon)."]}